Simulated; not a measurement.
{"subject": "Diffusion of Ti in place of Al, with one Al vacancy, along the Σ3 (112)[1-10] symmetric tilt boundary of RhAl (CsCl type)", "series": ["Vacancies, alone or with a guest, diffusing along the Σ3 (112)[1-10] symmetric tilt boundary of RhAl (CsCl type), in which the moving element changes", "Diffusion of Ti in place of Al, with one Al vacancy, along grain boundaries of RhAl (CsCl type), in which the boundary changes"], "method": "Plane-wave PAW r²SCAN, at a cutoff of 450 eV, with no spin–orbit coupling, zero-point energy, tunnelling or entropy. The periodic cell has 192 sites and one defect, 9.9 Å from its images. Its size is fixed, as are the atoms at its second boundary, 14.8 Å away. The perfect crystal's cell has 128 sites, and meshes that are about as dense. A learned potential proposed the defect's forms and the hops between them, some of several atoms at once, within about 4.5 Å of the boundary. An optimiser of ours then relaxed on r²SCAN's forces the forms that might be lowest, and the forms and saddles of the lowest routes, aiming at 0.03 eV/Å, on 4 k-points and with a Gaussian smearing of 0.25 eV. Those runs had no spin. It passed by those of the host's hops that the potential, corrected by the case's DFT results, put about 0.3 eV or more under their route's top. Hops in which atoms pass from site to site in a ring round the cell, or that take an antisite about half its width from the rest of the defect, were left out. Each relaxed hop was traced from end to end, in steps that move no atom by more than about 1 Å, so a short one may have no points but its ends and its top. No frequencies were calculated. Each energy is a single point on 22 k-points, with a search for lower electronic states, extrapolated from a smearing of 0.15 eV. There the program solves a few k-points and interpolates to the rest, and the search's trials take a coarser mesh. The other methods are such single points on r²SCAN's deciding structures, on 22 k-points, scaled to their own volume of RhAl: PBEsol (360 eV, lengths × 0.9977) and RPBE (360 eV, lengths × 1.0142). Lengths, charges and moments are r²SCAN's. A route is a chain of hops that carries Ti on without end, at least partly along the named direction, and its migration barrier is its highest point over that defect's lowest form. A guest and its vacancy or extra atom travel together, within about half the cell's width, so routes on which they part are left out. Of the host's atoms only Al was sent from site to site, so forms and routes with antisites weren't sought, though any that turned up count. They could raise or lower the barrier. Each migration barrier counts from the lowest state in its own cell, so where the boundary binds the mover it can have a higher one than the crystal and still carry more.", "known_errors": "In random cases without a gap, a second search, twice as hard and on another potential, changed the easiest direction's value by 0.03 eV on average (2% of the mean value), and by over 0.1 eV in 4 of 32, and the other direction's by 0.02 eV on average (1% of the mean value), and by over 0.1 eV in 3 of 32. In tests, mostly of metals' grain boundaries, a new search in a cell of about twice the area changed the easiest direction's value by 0.15 eV on average (8% of the mean value), and by over 0.1 eV in 7 of 12, and the other direction's by 0.13 eV on average (6% of the mean value), and by over 0.1 eV in 3 of 11. One ordered boundary or interface at 0 K isn't a real one, which is more disordered and has many routes. ", "lab_check": "Too few measurements could be compared to pass or fail our migration barriers in conducting compounds. The mean error of r²SCAN was 1.56 eV for 3 loosely measured activation energies of guests in films of TiN (205% of their size, with all of ours too high). Such measurements disagree widely, and a film may have open gaps between its grains.", "clean_boundary": {"method": "r²SCAN", "crystal": "CsCl type", "sigma": 3, "disorientation_deg": 60.0, "energy_J_m2": 0.646, "excess_volume_A": 0.18, "work_of_separation_J_m2": 3.93, "roomiest_hole_radius_A": 1.9, "roomiest_hole_radius_in_the_bulk_A": 1.67, "repeat_in_coincidence_cells": 1, "found_by": "A search of 1,212 trials on interatomic potentials, ranked by the learned PET-MAD, varied the grains' slide, the boundary's number of atoms and its repeat, at the crystal's composition. r²SCAN relaxed the lowest candidates, and this is the lowest of those that ended soundly, or the simplest that ties with it."}, "in_the_perfect_crystal": [{"defect": "Ti in place of Al, with one Al vacancy", "searched": {"PET-MAD": {"starts": 20, "forms": 5, "paths": 4}, "r²SCAN": {"forms": 5, "paths": 1}}, "forms": [{"form": "A", "Ti": {"neighbours_A": {"Rh": [2.56, 2.58, 2.59, 2.59, 2.6, 2.6, 2.6, 2.63], "Al": [2.97, 2.97, 2.97, 3.01, 3.01, 3.01]}, "next_atom_beyond_those_A": 4.19, "Voronoi_volume_A3": 13.4, "from_the_nearest_Al_site_A": 0.04, "Bader_charge_e": 1.55}, "emptiest_Al_site_before_it_was_emptied": {"neighbours_A": {"Rh": [2.58, 2.58, 2.58, 2.58, 2.58, 2.58, 2.58, 2.58], "Al": [2.98, 2.98, 2.98, 2.98, 2.98, 2.98]}, "next_atom_beyond_those_A": 4.21, "Voronoi_volume_A3": 13.2}, "nearest_atom_to_that_site_now_A": 2.56, "Ti_to_that_A": 5.12, "over_the_lowest_form_eV": {"r²SCAN": 0.0}}, {"form": "B", "Ti": {"neighbours_A": {"Rh": [2.56, 2.57, 2.59, 2.6, 2.6, 2.6, 2.61, 2.61], "Al": [2.97, 2.97, 2.97, 2.98, 3.01, 3.01]}, "next_atom_beyond_those_A": 4.19, "Voronoi_volume_A3": 13.4, "from_the_nearest_Al_site_A": 0.03, "Bader_charge_e": 1.54}, "emptiest_Al_site_before_it_was_emptied": {"neighbours_A": {"Rh": [2.58, 2.58, 2.58, 2.58, 2.58, 2.58, 2.58, 2.58], "Al": [2.98, 2.98, 2.98, 2.98, 2.98, 2.98]}, "next_atom_beyond_those_A": 4.21, "Voronoi_volume_A3": 13.2}, "nearest_atom_to_that_site_now_A": 2.58, "Ti_to_that_A": 4.18, "over_the_lowest_form_eV": {"r²SCAN": 0.04}}, {"form": "C", "Ti": {"neighbours_A": {"Rh": [2.59, 2.59, 2.59, 2.59, 2.59, 2.59, 2.59, 2.59], "Al": [2.99, 2.99, 2.99, 2.99, 3.0, 3.0]}, "next_atom_beyond_those_A": 4.21, "Voronoi_volume_A3": 13.4, "from_the_nearest_Al_site_A": 0.0, "Bader_charge_e": 1.54}, "emptiest_Al_site_before_it_was_emptied": {"neighbours_A": {"Rh": [2.58, 2.58, 2.58, 2.58, 2.58, 2.58, 2.58, 2.58], "Al": [2.98, 2.98, 2.98, 2.98, 2.98, 2.98]}, "next_atom_beyond_those_A": 4.21, "Voronoi_volume_A3": 13.2}, "nearest_atom_to_that_site_now_A": 2.58, "Ti_to_that_A": 6.66, "over_the_lowest_form_eV": {"r²SCAN": 0.06}}, {"form": "D", "Ti": {"neighbours_A": {"Rh": [2.55, 2.55, 2.55, 2.55, 2.64, 2.64, 2.64, 2.64], "Al": [2.97, 2.98, 2.98, 2.98, 3.06]}, "next_atom_beyond_those_A": 4.12, "Voronoi_volume_A3": 13.7, "from_the_nearest_Al_site_A": 0.08, "Bader_charge_e": 1.53}, "emptiest_Al_site_before_it_was_emptied": {"neighbours_A": {"Rh": [2.58, 2.58, 2.58, 2.58, 2.58, 2.58, 2.58, 2.58], "Al": [2.98, 2.98, 2.98, 2.98, 2.98, 2.98]}, "next_atom_beyond_those_A": 4.21, "Voronoi_volume_A3": 13.2}, "nearest_atom_to_that_site_now_A": 2.58, "Ti_to_that_A": 2.9, "over_the_lowest_form_eV": {"r²SCAN": 0.09}}], "main_hops": [{"hop": 1, "between_forms": ["D", "D"], "atoms_that_move_A": [["Ti", 2.82]], "Ti_at_the_top": {"neighbours_A": {"Rh": [2.32, 2.32, 2.32, 2.33]}, "next_atom_beyond_those_A": 3.3, "Voronoi_volume_A3": 17.3, "Bader_charge_e": 1.49}, "top_over_its_two_ends_eV": {"r²SCAN": [2.81, 2.81]}, "top_over_the_lowest_form_eV": {"r²SCAN": 2.9}}], "lowest_route_in_any_direction": {"hops_in_a_repeat": 5, "repeat_A": 2.98, "highest_hop": 1, "migration_barrier_eV": {"r²SCAN": 2.9, "PBEsol": 2.84, "RPBE": 2.62}}}], "at_the_boundary": [{"defect": "Ti in place of Al, with one Al vacancy", "searched": {"PET-MAD": {"starts": 76, "forms": 50, "paths": 101}, "r²SCAN": {"forms": 16, "paths": 6, "further_tops_looked_at": 1}}, "forms": [{"form": "A", "Ti": {"height_A": 0.93, "neighbours_A": {"Rh": [2.56, 2.56, 2.61, 2.61, 2.75, 2.76, 2.88], "Al": [2.92, 2.92, 3.1, 3.1]}, "next_atom_beyond_those_A": 3.25, "Voronoi_volume_A3": 16.5, "from_the_nearest_Al_site_A": 0.41, "Bader_charge_e": 1.55}, "emptiest_Al_site_before_it_was_emptied": {"height_A": 1.34, "neighbours_A": {"Rh": [2.56, 2.56, 2.56, 2.57, 2.6, 2.64, 2.64], "Al": [2.68, 2.93, 2.93, 2.96, 3.03, 3.03]}, "next_atom_beyond_those_A": 3.73, "Voronoi_volume_A3": 13.7}, "nearest_atom_to_that_site_now_A": 2.27, "Ti_to_that_A": 2.27, "over_the_lowest_form_eV": {"r²SCAN": 0.0}}, {"form": "B", "Ti": {"height_A": 0.01, "neighbours_A": {"Rh": [2.56, 2.57, 2.62, 2.64, 2.65, 2.65, 2.67, 2.67], "Al": [3.02, 3.04, 3.04, 3.04, 3.05, 3.05]}, "next_atom_beyond_those_A": 4.15, "Voronoi_volume_A3": 14.1, "from_the_nearest_Al_site_A": 0.03, "Bader_charge_e": 1.55}, "emptiest_Al_site_before_it_was_emptied": {"height_A": 1.34, "neighbours_A": {"Rh": [2.56, 2.56, 2.56, 2.57, 2.6, 2.64, 2.64], "Al": [2.68, 2.93, 2.93, 2.96, 3.03, 3.03]}, "next_atom_beyond_those_A": 3.73, "Voronoi_volume_A3": 13.7}, "nearest_atom_to_that_site_now_A": 2.34, "Ti_to_that_A": 4.23, "over_the_lowest_form_eV": {"r²SCAN": 0.05}}, {"form": "C", "Ti": {"height_A": 2.45, "neighbours_A": {"Rh": [2.5, 2.54, 2.57, 2.6, 2.61, 2.64, 2.65, 2.66], "Al": [2.96, 2.97, 2.98, 2.99, 3.0, 3.04]}, "next_atom_beyond_those_A": 4.19, "Voronoi_volume_A3": 13.4, "from_the_nearest_Al_site_A": 0.04, "Bader_charge_e": 1.55}, "emptiest_Al_site_before_it_was_emptied": {"height_A": 1.34, "neighbours_A": {"Rh": [2.56, 2.56, 2.56, 2.57, 2.6, 2.64, 2.64], "Al": [2.68, 2.93, 2.93, 2.96, 3.03, 3.03]}, "next_atom_beyond_those_A": 3.73, "Voronoi_volume_A3": 13.7}, "nearest_atom_to_that_site_now_A": 2.33, "Ti_to_that_A": 4.18, "over_the_lowest_form_eV": {"r²SCAN": 0.06}}, {"form": "D", "Ti": {"height_A": 2.42, "neighbours_A": {"Rh": [2.48, 2.55, 2.58, 2.58, 2.59, 2.64, 2.69, 2.69], "Al": [2.95, 2.99, 3.02, 3.02, 3.09]}, "next_atom_beyond_those_A": 4.12, "Voronoi_volume_A3": 13.9, "from_the_nearest_Al_site_A": 0.09, "Bader_charge_e": 1.53}, "emptiest_Al_site_before_it_was_emptied": {"height_A": 1.34, "neighbours_A": {"Rh": [2.56, 2.56, 2.56, 2.57, 2.6, 2.64, 2.64], "Al": [2.68, 2.93, 2.93, 2.96, 3.03, 3.03]}, "next_atom_beyond_those_A": 3.73, "Voronoi_volume_A3": 13.7}, "nearest_atom_to_that_site_now_A": 2.35, "Ti_to_that_A": 2.84, "over_the_lowest_form_eV": {"r²SCAN": 0.12}}, {"form": "E", "Ti": {"height_A": 0.07, "neighbours_A": {"Rh": [2.56, 2.59, 2.59, 2.59, 2.62, 2.68, 2.68, 2.72], "Al": [3.03, 3.03, 3.06, 3.06, 3.09]}, "next_atom_beyond_those_A": 4.17, "Voronoi_volume_A3": 14.3, "from_the_nearest_Al_site_A": 0.07, "Bader_charge_e": 1.53}, "emptiest_Al_site_before_it_was_emptied": {"height_A": 2.48, "neighbours_A": {"Rh": [2.53, 2.53, 2.57, 2.59, 2.62, 2.62, 2.62, 2.62], "Al": [2.93, 2.93, 2.99, 2.99, 3.01, 3.03]}, "next_atom_beyond_those_A": 4.21, "Voronoi_volume_A3": 13.3}, "nearest_atom_to_that_site_now_A": 2.49, "Ti_to_that_A": 2.97, "over_the_lowest_form_eV": {"r²SCAN": 0.4}}, {"form": "F", "Ti": {"height_A": 1.35, "neighbours_A": {"Rh": [2.54, 2.54, 2.55, 2.62, 2.62, 2.64, 2.7], "Al": [2.72, 2.96, 2.97, 3.01, 3.11]}, "next_atom_beyond_those_A": 3.71, "Voronoi_volume_A3": 14.3, "from_the_nearest_Al_site_A": 0.07, "Bader_charge_e": 1.49}, "emptiest_Al_site_before_it_was_emptied": {"height_A": 2.48, "neighbours_A": {"Rh": [2.53, 2.53, 2.57, 2.59, 2.62, 2.62, 2.62, 2.62], "Al": [2.93, 2.93, 2.99, 2.99, 3.01, 3.03]}, "next_atom_beyond_those_A": 4.21, "Voronoi_volume_A3": 13.3}, "nearest_atom_to_that_site_now_A": 2.51, "Ti_to_that_A": 2.87, "over_the_lowest_form_eV": {"r²SCAN": 0.58}}, {"form": "G", "Ti": {"height_A": 2.4, "neighbours_A": {"Rh": [2.51, 2.51, 2.56, 2.56, 2.63, 2.68, 2.68, 2.69], "Al": [2.95, 2.95, 2.99, 2.99, 3.1]}, "next_atom_beyond_those_A": 4.12, "Voronoi_volume_A3": 13.8, "from_the_nearest_Al_site_A": 0.1, "Bader_charge_e": 1.53}, "emptiest_Al_site_before_it_was_emptied": {"height_A": 0.0, "neighbours_A": {"Rh": [2.57, 2.59, 2.65, 2.65, 2.66, 2.66, 2.66, 2.66], "Al": [3.03, 3.03, 3.03, 3.03, 3.03, 3.03]}, "next_atom_beyond_those_A": 4.21, "Voronoi_volume_A3": 14.2}, "nearest_atom_to_that_site_now_A": 2.59, "Ti_to_that_A": 2.93, "over_the_lowest_form_eV": {"r²SCAN": 0.78}}], "main_hops": [{"hop": 1, "between_forms": ["D", "F"], "atoms_that_move_A": [["Ti", 2.78]], "Ti_at_the_top": {"height_A": 1.71, "neighbours_A": {"Rh": [2.26, 2.39, 2.4, 2.56]}, "next_atom_beyond_those_A": 3.03, "Voronoi_volume_A3": 17.6, "Bader_charge_e": 1.5}, "top_over_its_two_ends_eV": {"r²SCAN": [2.14, 1.69]}, "top_over_the_lowest_form_eV": {"r²SCAN": 2.27}}, {"hop": 2, "between_forms": ["E", "G"], "atoms_that_move_A": [["Ti", 2.87]], "Ti_at_the_top": {"height_A": 1.14, "neighbours_A": {"Rh": [2.3, 2.33, 2.33, 2.48]}, "next_atom_beyond_those_A": 3.1, "Voronoi_volume_A3": 17.7, "Bader_charge_e": 1.48}, "top_over_its_two_ends_eV": {"r²SCAN": [2.46, 2.09]}, "top_over_the_lowest_form_eV": {"r²SCAN": 2.87}}], "lowest_route_along_[1-10]": {"hops_in_a_repeat": 14, "repeat_A": {"[1-10]": 4.21, "[11-1]": 0.0}, "highest_hop": 1, "migration_barrier_eV": {"r²SCAN": 2.27, "PBEsol": 2.23, "RPBE": 2.01}}, "lowest_route_along_[11-1]": {"hops_in_a_repeat": 10, "repeat_A": {"[1-10]": 0.0, "[11-1]": 5.16}, "highest_hop": 2, "migration_barrier_eV": {"r²SCAN": 2.87, "PBEsol": 2.85, "RPBE": 2.56}}}], "result": {"in the perfect crystal": {"migration_barrier_eV": {"r²SCAN": 2.9, "PBEsol": 2.84, "RPBE": 2.62}}, "along [1-10]": {"migration_barrier_eV": {"r²SCAN": 2.27, "PBEsol": 2.23, "RPBE": 2.01}}, "along [11-1]": {"migration_barrier_eV": {"r²SCAN": 2.87, "PBEsol": 2.85, "RPBE": 2.56}}, "segregation_energy_eV_negative_if_bound": {"r²SCAN": -0.04, "PBEsol": -0.02, "RPBE": 0.01}, "easiest_top_over_the_lowest_state_in_the_perfect_crystal_eV": {"r²SCAN": 2.22, "PBEsol": 2.21, "RPBE": 2.02}, "easiest_direction_less_the_perfect_crystal_eV": {"r²SCAN": -0.63, "PBEsol": -0.61, "RPBE": -0.61}, "agreement": "The methods agree on the sign. In r²SCAN, PBEsol and RPBE the migration barrier is lower along the boundary. They span 0.02 eV, or 3% of the largest.", "with_the_segregation_energy_counted": {"about": "That difference plus the segregation energy is the change in the activation energy of the flux that this defect carries, while it's dilute and in equilibrium with the perfect crystal. A strongly bound one soon fills its sites, and then gains less. Another defect may carry more.", "easiest_direction_less_the_perfect_crystal_eV": {"r²SCAN": -0.68, "PBEsol": -0.63, "RPBE": -0.6}, "agreement": "The methods agree on the sign. In r²SCAN, PBEsol and RPBE that flux has a lower activation energy along the boundary. They span 0.08 eV, or 12% of the largest."}, "log10_rates": {"about": "The common logarithm of (kT/h) exp(−E/kT), per second, with that migration barrier as E. The prefactor is assumed, and entropies and correlation are left out, so it may be off by a few powers of ten. It's for a defect that is already there.", "at_100_C": {"easiest direction": {"r²SCAN": -17.8, "PBEsol": -17.2, "RPBE": -14.3, "spread": 3.5}, "perfect crystal": {"r²SCAN": -26.3, "PBEsol": -25.5, "RPBE": -22.5, "spread": 3.8}}, "at_400_C": {"easiest direction": {"r²SCAN": -3.8, "PBEsol": -3.5, "RPBE": -1.9, "spread": 1.9}, "perfect crystal": {"r²SCAN": -8.6, "PBEsol": -8.1, "RPBE": -6.5, "spread": 2.1}}}}, "structures": {"of": "Ti in place of Al, with one Al vacancy, at the boundary, relaxed in r²SCAN", "cell_A": [[8.4246, 5.159, 0.0], [-8.4246, 5.159, 0.0], [0.0, 0.0, 29.5467]], "boundary_at_z_A": 14.77, "symbols": "Rh Rh Rh Rh Rh Rh Rh Rh Rh Rh Rh Rh Al Al Al Al Al Al Al Al Al Al Al Al Rh Rh Rh Rh Rh Rh Rh Rh Rh Rh Rh Rh Rh Rh Rh Rh Rh Rh Rh Rh Rh Rh Rh Rh Rh Rh Rh Rh Rh Rh Rh Rh Rh Rh Rh Rh Rh Rh Rh Rh Rh Rh Rh Rh Rh Rh Rh Rh Rh Rh Rh Rh Rh Rh Rh Rh Rh Rh Rh Rh Rh Rh Rh Rh Rh Rh Rh Rh Rh Rh Rh Rh Rh Rh Rh Rh Rh Rh Rh Rh Rh Rh Rh Rh Al Al Al Al Al Al Al Al Al Al Al Al Al Al Al Al Al Al Al Al Al Al Al Al Al Al Al Al Al Al Al Al Al Al Al Al Al Al Al Al Al Al Al Al Al Al Al Al Al Al Al Al Al Al Al Al Al Al Al Al Al Al Al Al Al Al Al Al Al Al Al Al Al Al Al Al Al Al Al Al Al Al Ti", "lowest_form_A": [[-2.11, 7.79, 0.0], [-4.21, 9.49, 1.37], [-4.21, 9.49, 28.17], [2.11, 2.63, 0.0], [0.0, 4.33, 1.37], [0.0, 4.33, 28.17], [2.11, 7.79, 0.0], [0.0, 9.49, 1.37], [0.0, 9.49, 28.17], [6.32, 7.79, 0.0], [4.21, 9.49, 1.37], [4.21, 9.49, 28.17], [-2.11, 5.2, 0.0], [-4.21, 6.93, 1.34], [-4.21, 6.93, 28.21], [2.11, 0.04, 0.0], [0.0, 1.77, 1.34], [0.0, 1.77, 28.21], [2.11, 5.2, 0.0], [0.0, 6.93, 1.34], [0.0, 6.93, 28.21], [6.32, 5.2, 0.0], [4.21, 6.93, 1.34], [4.21, 6.93, 28.21], [-2.11, 6.05, 2.52], [-4.21, 7.75, 3.78], [-2.1, 9.47, 4.96], [-4.21, 6.02, 6.19], [-2.1, 7.74, 7.4], [-4.21, 9.46, 8.62], [-2.1, 6.01, 9.83], [-4.21, 7.74, 11.07], [-2.1, 9.44, 12.3], [-4.2, 5.99, 13.42], [-1.98, 7.68, 14.75], [-4.2, 6.03, 16.12], [-2.1, 9.44, 17.28], [-4.2, 7.72, 18.53], [-2.09, 6.0, 19.71], [-4.21, 9.46, 20.94], [-2.1, 7.74, 22.15], [-4.21, 6.02, 23.35], [-2.1, 9.47, 24.58], [-4.21, 7.75, 25.76], [-2.1, 6.05, 27.03], [2.11, 0.9, 2.52], [0.0, 2.59, 3.78], [2.11, 4.31, 4.96], [0.0, 0.86, 6.18], [2.11, 2.58, 7.4], [0.01, 4.3, 8.61], [2.11, 0.86, 9.83], [0.0, 2.57, 11.01], [2.11, 4.28, 12.3], [0.01, 0.84, 13.4], [1.99, 2.52, 14.75], [0.01, 0.85, 16.15], [2.12, 4.28, 17.27], [0.0, 2.56, 18.54], [2.1, 0.84, 19.71], [0.01, 4.3, 20.94], [2.11, 2.58, 22.15], [0.0, 0.86, 23.36], [2.11, 4.31, 24.58], [0.0, 2.59, 25.77], [2.11, 0.9, 27.03], [2.11, 6.05, 2.51], [0.0, 7.75, 3.78], [2.11, 9.47, 4.96], [0.0, 6.02, 6.18], [2.11, 7.74, 7.4], [0.0, 9.46, 8.61], [2.12, 6.01, 9.83], [0.01, 7.73, 11.01], [2.12, 9.43, 12.26], [0.01, 6.01, 13.4], [2.11, 7.71, 14.77], [0.01, 6.01, 16.15], [2.11, 9.44, 17.28], [0.01, 7.72, 18.54], [2.12, 6.01, 19.73], [-0.0, 9.46, 20.94], [2.11, 7.74, 22.15], [0.0, 6.02, 23.36], [2.11, 9.47, 24.58], [0.0, 7.75, 25.77], [2.11, 6.05, 27.03], [6.32, 6.05, 2.52], [4.21, 7.75, 3.78], [6.32, 9.47, 4.96], [4.22, 6.02, 6.19], [6.32, 7.74, 7.4], [4.22, 9.46, 8.61], [6.32, 6.01, 9.83], [4.22, 7.73, 11.02], [6.32, 9.43, 12.26], [4.22, 5.98, 13.43], [6.33, 7.71, 14.77], [4.22, 6.02, 16.13], [6.33, 9.44, 17.28], [4.22, 7.73, 18.54], [6.32, 6.01, 19.73], [4.22, 9.46, 20.93], [6.32, 7.74, 22.16], [4.22, 6.02, 23.37], [6.32, 9.47, 24.58], [4.21, 7.75, 25.77], [6.32, 6.06, 27.03], [-2.1, 8.62, 2.48], [-4.21, 5.18, 3.73], [-2.1, 6.89, 4.96], [-4.21, 8.61, 6.19], [-2.1, 5.16, 7.4], [-4.21, 6.88, 8.63], [-2.11, 8.6, 9.86], [-4.21, 10.29, 11.09], [-2.11, 6.88, 12.3], [-2.06, 10.29, 14.82], [-2.13, 6.9, 17.23], [-4.21, 10.27, 18.45], [-2.11, 8.59, 19.69], [-4.21, 6.88, 20.9], [-2.1, 5.16, 22.14], [-4.21, 8.61, 23.36], [-2.1, 6.89, 24.59], [-4.21, 5.18, 25.81], [-2.11, 8.62, 27.06], [2.11, 3.46, 2.48], [0.0, 0.02, 3.73], [2.11, 1.73, 4.96], [0.0, 3.45, 6.18], [2.11, 0.0, 7.4], [0.0, 1.72, 8.61], [2.12, 3.44, 9.86], [0.01, 5.14, 11.06], [2.12, 1.72, 12.3], [-0.02, 3.42, 13.44], [2.08, 5.13, 14.82], [0.0, 3.42, 16.12], [2.15, 1.74, 17.23], [0.04, 5.13, 18.48], [2.12, 3.43, 19.69], [0.0, 1.71, 20.94], [2.11, 0.0, 22.14], [0.01, 3.45, 23.36], [2.11, 1.73, 24.59], [0.0, 0.02, 25.82], [2.11, 3.46, 27.06], [2.11, 8.62, 2.48], [0.0, 5.18, 3.73], [2.11, 6.89, 4.95], [0.0, 8.61, 6.18], [2.11, 5.16, 7.4], [0.01, 6.87, 8.61], [2.11, 8.59, 9.84], [0.0, 10.3, 11.06], [2.12, 6.86, 12.3], [0.03, 8.57, 13.44], [2.12, 10.29, 14.79], [0.01, 8.58, 16.12], [2.13, 6.86, 17.25], [-0.02, 10.29, 18.48], [2.11, 8.59, 19.71], [0.01, 6.87, 20.94], [2.11, 5.16, 22.15], [0.0, 8.61, 23.36], [2.11, 6.89, 24.6], [0.0, 5.18, 25.82], [2.11, 8.62, 27.06], [6.32, 8.62, 2.48], [4.21, 5.18, 3.73], [6.32, 6.89, 4.95], [4.22, 8.61, 6.18], [6.32, 5.16, 7.4], [4.22, 6.87, 8.61], [6.32, 8.59, 9.84], [4.22, 10.31, 11.05], [6.32, 6.86, 12.3], [4.22, 8.56, 13.45], [6.32, 10.29, 14.78], [4.22, 8.57, 16.12], [6.31, 6.86, 17.25], [4.22, 10.32, 18.48], [6.33, 8.59, 19.71], [4.22, 6.87, 20.94], [6.32, 5.16, 22.15], [4.22, 8.61, 23.36], [6.32, 6.89, 24.6], [4.21, 5.18, 25.82], [6.32, 8.62, 27.06], [-4.21, 8.56, 13.84]], "top_of_the_easiest_route_A": [[-2.11, 7.79, 0.0], [-4.21, 9.49, 1.37], [-4.21, 9.49, 28.17], [2.11, 2.63, 0.0], [0.0, 4.33, 1.37], [0.0, 4.33, 28.17], [2.11, 7.79, 0.0], [0.0, 9.49, 1.37], [0.0, 9.49, 28.17], [6.32, 7.79, 0.0], [4.21, 9.49, 1.37], [4.21, 9.49, 28.17], [-2.11, 5.2, 0.0], [-4.21, 6.93, 1.34], [-4.21, 6.93, 28.21], [2.11, 0.04, 0.0], [0.0, 1.77, 1.34], [0.0, 1.77, 28.21], [2.11, 5.2, 0.0], [0.0, 6.93, 1.34], [0.0, 6.93, 28.21], [6.32, 5.2, 0.0], [4.21, 6.93, 1.34], [4.21, 6.93, 28.21], [-2.11, 6.05, 2.51], [-4.22, 7.74, 3.77], [-2.11, 9.46, 4.95], [-4.22, 6.0, 6.17], [-2.11, 7.72, 7.38], [-4.22, 9.46, 8.54], [-2.13, 5.98, 9.83], [-4.25, 7.76, 10.88], [-2.08, 9.42, 12.24], [-4.36, 5.44, 13.69], [-1.88, 7.73, 14.93], [-4.14, 6.09, 16.22], [-2.09, 9.46, 17.29], [-4.18, 7.78, 18.56], [-2.08, 6.03, 19.75], [-4.19, 9.49, 20.96], [-2.09, 7.76, 22.17], [-4.2, 6.04, 23.37], [-2.1, 9.48, 24.6], [-4.2, 7.76, 25.77], [-2.1, 6.06, 27.04], [2.1, 0.89, 2.51], [-0.0, 2.58, 3.78], [2.1, 4.3, 4.95], [-0.01, 0.85, 6.17], [2.1, 2.56, 7.38], [-0.01, 4.27, 8.6], [2.1, 0.82, 9.82], [-0.01, 2.52, 11.0], [2.1, 4.22, 12.24], [0.01, 0.82, 13.39], [2.11, 2.49, 14.77], [0.01, 0.87, 16.18], [2.16, 4.28, 17.27], [0.03, 2.6, 18.55], [2.13, 0.88, 19.73], [0.03, 4.32, 20.95], [2.13, 2.6, 22.16], [0.02, 0.88, 23.37], [2.12, 4.32, 24.59], [0.01, 2.6, 25.77], [2.11, 0.9, 27.04], [2.1, 6.05, 2.51], [-0.0, 7.74, 3.77], [2.1, 9.46, 4.95], [-0.01, 6.0, 6.18], [2.09, 7.72, 7.38], [-0.01, 9.44, 8.58], [2.1, 5.97, 9.8], [-0.01, 7.67, 10.99], [2.08, 9.34, 12.23], [-0.04, 5.98, 13.41], [2.12, 7.68, 14.78], [0.05, 6.02, 16.18], [2.15, 9.46, 17.31], [0.03, 7.75, 18.57], [2.14, 6.03, 19.73], [0.02, 9.48, 20.96], [2.13, 7.76, 22.17], [0.02, 6.03, 23.38], [2.12, 9.48, 24.6], [0.01, 7.76, 25.77], [2.11, 6.06, 27.04], [6.32, 6.05, 2.51], [4.21, 7.75, 3.77], [6.31, 9.46, 4.96], [4.21, 6.02, 6.15], [6.31, 7.73, 7.38], [4.19, 9.42, 8.61], [6.31, 5.98, 9.8], [4.2, 7.66, 10.97], [6.28, 9.37, 12.29], [4.22, 5.81, 13.42], [6.38, 7.66, 14.78], [4.24, 6.02, 16.14], [6.35, 9.45, 17.29], [4.24, 7.76, 18.54], [6.34, 6.04, 19.73], [4.24, 9.48, 20.96], [6.34, 7.76, 22.16], [4.23, 6.04, 23.37], [6.33, 9.48, 24.6], [4.22, 7.76, 25.77], [6.32, 6.06, 27.04], [-2.11, 8.62, 2.48], [-4.22, 5.17, 3.73], [-2.11, 6.87, 4.95], [-4.22, 8.6, 6.17], [-2.12, 5.15, 7.42], [-4.21, 6.84, 8.58], [-2.1, 8.55, 9.84], [-4.22, 10.26, 11.04], [-2.06, 10.27, 14.76], [-4.18, 8.62, 15.89], [-2.07, 6.89, 17.32], [-4.18, 10.33, 18.49], [-2.08, 8.62, 19.72], [-4.19, 6.9, 20.94], [-2.09, 5.18, 22.17], [-4.2, 8.62, 23.37], [-2.1, 6.9, 24.6], [-4.2, 5.19, 25.82], [-2.1, 8.62, 27.07], [2.1, 3.46, 2.48], [-0.0, 0.01, 3.73], [2.1, 1.72, 4.95], [-0.01, 3.43, 6.18], [2.1, -0.02, 7.4], [-0.01, 1.69, 8.6], [2.07, 3.42, 9.82], [-0.04, 5.11, 11.08], [2.19, 1.65, 12.33], [0.02, 3.38, 13.41], [2.06, 5.09, 14.73], [0.04, 3.42, 16.1], [2.15, 1.74, 17.26], [0.04, 5.16, 18.51], [2.14, 3.46, 19.71], [0.02, 1.74, 20.95], [2.12, 0.02, 22.16], [0.02, 3.46, 23.37], [2.12, 1.74, 24.6], [0.01, 0.03, 25.82], [2.11, 3.46, 27.07], [2.1, 8.62, 2.48], [-0.0, 5.17, 3.73], [2.1, 6.88, 4.94], [-0.01, 8.59, 6.17], [2.1, 5.14, 7.38], [-0.02, 6.84, 8.61], [2.07, 8.55, 9.84], [0.0, 10.25, 11.04], [2.08, 6.78, 12.29], [-0.01, 8.51, 13.4], [1.93, 10.24, 14.84], [0.09, 8.6, 16.16], [2.15, 6.88, 17.26], [0.02, 10.33, 18.51], [2.13, 8.62, 19.73], [0.02, 6.89, 20.96], [2.13, 5.18, 22.16], [0.01, 8.62, 23.38], [2.12, 6.9, 24.6], [0.01, 5.18, 25.82], [2.11, 8.62, 27.07], [6.32, 8.62, 2.48], [4.21, 5.17, 3.72], [6.31, 6.88, 4.94], [4.2, 8.59, 6.18], [6.31, 5.14, 7.38], [4.2, 6.84, 8.58], [6.31, 8.58, 9.85], [4.22, 10.3, 11.1], [6.32, 6.82, 12.28], [4.24, 8.21, 13.4], [6.38, 10.28, 14.78], [4.24, 8.64, 16.06], [6.32, 6.89, 17.26], [4.25, 10.34, 18.52], [6.34, 8.62, 19.72], [4.24, 6.9, 20.94], [6.34, 5.18, 22.16], [4.23, 8.62, 23.38], [6.33, 6.9, 24.6], [4.22, 5.18, 25.82], [6.32, 8.62, 27.07], [-3.35, 7.36, 13.06]]}, "run_times": ["search for forms and paths on the learned potential PET-MAD (191 atoms): 678 s on 16 vCPUs (Intel Xeon).", "r²SCAN relaxations of forms, paths and saddles in the DFT code, 8 runs (191 atoms): 17 to 74 s each on one H100.", "force constants on the learned potential PET-MAD, from which DFT's optimiser starts, 7 runs (191 atoms): 55 to 243 s each on 8 vCPUs (AMD EPYC, Intel Xeon).", "search for forms and paths on the learned potential PET-MAD, 8 runs (127 to 191 atoms): 3 to 149 s each on 8 vCPUs (AMD EPYC, Intel Xeon).", "r²SCAN single point, with a search for lower electronic states, in the DFT code, 14 runs (127 to 191 atoms): 32 to 59 s each on one H100.", "PBEsol stresses of the perfect crystal, for its lattice, in the DFT code (2 atoms): 10 s on 16 vCPUs (AMD EPYC).", "PBEsol single point, with a search for lower electronic states, in the DFT code, 7 runs (127 to 191 atoms): 18 to 32 s each on one H100.", "RPBE stresses of the perfect crystal, for its lattice, in the DFT code (2 atoms): 8 s on 16 vCPUs (AMD EPYC).", "RPBE single point, with a search for lower electronic states, in the DFT code, 7 runs (127 to 191 atoms): 20 to 36 s each on one H100.", "r²SCAN single point, with a search for lower electronic states, in the DFT code, 2 runs (128 to 192 atoms): 207 to 923 s each on 16 vCPUs (AMD EPYC).", "PBEsol single point, with a search for lower electronic states, in the DFT code, 2 runs (128 to 192 atoms): 87 to 437 s each on 16 vCPUs (AMD EPYC).", "RPBE single point, with a search for lower electronic states, in the DFT code, 2 runs (128 to 192 atoms): 80 to 378 s each on 16 vCPUs (AMD EPYC).", "r²SCAN relaxations of forms, paths and saddles in the DFT code, 5 runs (127 atoms): 216 to 592 s each on 8 vCPUs (AMD EPYC 9755)."]}